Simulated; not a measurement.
{"series": "Diffusion of the host's own atoms along interfaces of W (bcc)", "what_changes": "the liner or cap", "about": "These values are gathered from the members' own records, and the series may have further members that aren't given here. A pair of members is compared in the methods that have both. The methods disagree on it if two put it in opposite orders, each by more than any stated margin, and it's otherwise too close to tell if one is within that margin. Signs are counted likewise. A percentage is null where the mean size is within the margin. Agreement between methods doesn't show that they're right.", "quantities": [{"quantity": "activation energy in the easiest direction, in eV", "methods_and_checks": ["r²SCAN forms and saddles in the DFT code, from a learned potential's search, with the other methods as single points on those structures, scaled to their own lattices. They're at 0 K, with one defect in a small periodic cell. Each activation energy counts from the lowest state in its own cell, so an interface that binds the mover can have a higher one than the crystal and still carry more. H, B, C, N and O were made to travel only as interstitials. Guests weren't tried inside the liner or cap. This sort missed its lab check, of activation energies along wires' interfaces. Differences between liners or caps were off by 0.39 eV, or 128% of their measured size. Real liners and caps are often amorphous, and ours are crystals."], "members": [{"member": "coherent interface of W(001) with TiN(001)", "r²SCAN": 5.66, "PBEsol": 5.54, "RPBE": 5.12}, {"member": "coincidence interface of W(001) with TiN(001)", "r²SCAN": 3.35, "PBEsol": 3.43, "RPBE": 3.04}, {"member": "coincidence interface of W(110) with Al-terminated α-Al2O3(0001)", "note": "For the W interstitial, at the interface: the host can rebuild around it into a structure that is 0.42 eV lower in r²SCAN, at the relaxations' settings. That was set aside, so its forms here are only metastable, and a route through rebuilt ones might have a lower top. ", "r²SCAN": 2.71, "PBEsol": 2.71, "RPBE": 2.64}, {"member": "coincidence interface of W(110) with N-terminated TiN(111)", "note": "For the W interstitial, at the interface: in this narrow cell it can travel through its periodic image, by a closed row of displaced atoms or by leaving a part of itself behind, which is no lone defect's route. Such forms, and the hops whose proposed paths do so, were set aside, though one such form lies 0.38 eV lower in r²SCAN, at the relaxations' settings. ", "r²SCAN": 3.23, "PBEsol": 3.71, "RPBE": 2.99}], "agreement": {"margin": 0.05, "all methods": {"on_each_member's_sign": {"agree": 4, "disagree": 0}, "on_each_pair's_order": {"agree": 5, "disagree": 1}}, "PBEsol against r²SCAN": {"on_each_member's_sign": {"agree": 4, "disagree": 0}, "on_each_pair's_order": {"agree": 5, "disagree": 1}, "mean_difference": 0.11, "mean_absolute_difference_as_percent_of_the_mean_size": 4.5, "mean_absolute_difference_in_changes_between_members_as_percent_of_their_mean_size": 21.0}, "RPBE against r²SCAN": {"on_each_member's_sign": {"agree": 4, "disagree": 0}, "on_each_pair's_order": {"agree": 5, "disagree": 0, "too_close_to_tell": 1}, "mean_difference": -0.29, "mean_absolute_difference_as_percent_of_the_mean_size": 7.8, "mean_absolute_difference_in_changes_between_members_as_percent_of_their_mean_size": 16.5}}}, {"quantity": "activation energy in the easiest direction less the perfect crystal's, in eV", "methods_and_checks": ["r²SCAN forms and saddles in the DFT code, from a learned potential's search, with the other methods as single points on those structures, scaled to their own lattices. They're at 0 K, with one defect in a small periodic cell. Each activation energy counts from the lowest state in its own cell, so an interface that binds the mover can have a higher one than the crystal and still carry more. H, B, C, N and O were made to travel only as interstitials. Guests weren't tried inside the liner or cap. This sort missed its lab check, of activation energies along wires' interfaces. Differences between liners or caps were off by 0.39 eV, or 128% of their measured size. Real liners and caps are often amorphous, and ours are crystals."], "members": [{"member": "coherent interface of W(001) with TiN(001)", "r²SCAN": 0.18, "PBEsol": 0.39, "RPBE": 0.24}, {"member": "coincidence interface of W(001) with TiN(001)", "r²SCAN": -2.13, "PBEsol": -1.72, "RPBE": -1.84}, {"member": "coincidence interface of W(110) with Al-terminated α-Al2O3(0001)", "note": "For the W interstitial, at the interface: the host can rebuild around it into a structure that is 0.42 eV lower in r²SCAN, at the relaxations' settings. That was set aside, so its forms here are only metastable, and a route through rebuilt ones might have a lower top. ", "r²SCAN": -2.77, "PBEsol": -2.44, "RPBE": -2.24}, {"member": "coincidence interface of W(110) with N-terminated TiN(111)", "note": "For the W interstitial, at the interface: in this narrow cell it can travel through its periodic image, by a closed row of displaced atoms or by leaving a part of itself behind, which is no lone defect's route. Such forms, and the hops whose proposed paths do so, were set aside, though one such form lies 0.38 eV lower in r²SCAN, at the relaxations' settings. ", "r²SCAN": -2.25, "PBEsol": -1.44, "RPBE": -1.88}], "agreement": {"margin": 0.05, "all methods": {"on_each_member's_sign": {"agree": 4, "disagree": 0}, "on_each_pair's_order": {"agree": 5, "disagree": 1}}, "PBEsol against r²SCAN": {"on_each_member's_sign": {"agree": 4, "disagree": 0}, "on_each_pair's_order": {"agree": 5, "disagree": 1}, "mean_difference": 0.44, "mean_absolute_difference_as_percent_of_the_mean_size": 24.0, "mean_absolute_difference_in_changes_between_members_as_percent_of_their_mean_size": 21.0}, "RPBE against r²SCAN": {"on_each_member's_sign": {"agree": 4, "disagree": 0}, "on_each_pair's_order": {"agree": 5, "disagree": 0, "too_close_to_tell": 1}, "mean_difference": 0.312, "mean_absolute_difference_as_percent_of_the_mean_size": 17.1, "mean_absolute_difference_in_changes_between_members_as_percent_of_their_mean_size": 16.6}}}]}